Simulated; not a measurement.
{"formula": "Pb3Bi2Se2S4", "space_group": "R-3m", "property": "band gap", "method": {"name": "HSE06, without phonons or spin–orbit coupling, but for the values that name the coupling", "program": "dft", "known_error": "In our tests on 56 compounds of Tl, Pb or Bi, HSE06 without spin–orbit coupling missed the measured gap by 0.5 eV on average, and was usually too wide."}, "notes": ["The change that spin–orbit coupling makes to the gap is from HSE06 made self-consistent with it.", "The gap with the coupling is the one to compare with measurement.", "In our tests on 16 gaps under 4 eV, HSE06 with the coupling was 0.2 eV narrower than measured on average, and it can be 1 eV narrower in an ionic crystal.", "Coordinates of k are in the reciprocal axes of the conventional cell.", "The remaining notes are on the crystal's structure and ground state.", "The ground state's two gaps alone don't show whether spin–orbit coupling has inverted the bands."], "caution": "Some of these results are doubtful; see the notes after them.", "structure": {"cell": {"a": 4.149, "c": 59.847}, "sites": [["Pb", "3a", 0, 0, 0], ["Pb", "6c", 0, 0, 0.275], ["Bi", "6c", 0, 0, 0.4507], ["Se", "6c", 0, 0, 0.1902], ["S", "6c", 0, 0, 0.0872], ["S", "6c", 0, 0, 0.3624]], "relaxed_in": "r²SCAN+rVV10", "starting_structure": "a guess, made by putting other elements into another crystal's structure, and relaxing or resizing it with learned potentials"}, "values": {"band_gap_eV": 0.87, "gap_type": "direct", "valence_top_at": "zone-boundary point k = (0, 0, 1.5)", "conduction_bottom_at": "zone-boundary point k = (0, 0, 1.5)", "least_direct_gap_eV": 0.87, "band_gap_with_spin_orbit_eV": 0.29, "least_direct_gap_with_spin_orbit_eV": 0.29}, "ground_state": {"method": "r²SCAN+rVV10", "program": "dft", "energy_above_hull_meV_per_atom": 5, "band_gap_eV": 0.66, "band_gap_with_spin_orbit_eV": 0.15, "magnetic_order": "none"}, "notes_on_the_results": {"notes": ["In so narrow a gap the coupling may have inverted the bands, which this calculation doesn't check."]}, "run_times": {"this_property": ["HSE06 single point with band energies (11 atoms, 49 k-points, bands at 4 k-points): 69 s on 16 vCPUs (Intel Xeon).", "HSE06+SOC single point with band energies, 3 runs (11 atoms, 49 k-points): from 2.1 min (bands at 1 k-point) to 5.2 min (bands at 3 k-points) on 32 vCPUs (Intel Xeon), summing to 11 min.", "Together these used 5.9 vCPU-hours."]}}